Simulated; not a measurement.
{"reaction": "MoBr4 + SiH2Cl2 → Mo(SiHCl2)Br3 + HBr", "what": "Silylation in the gas: the SiHCl2 of SiH2Cl2 takes the place of Br on Mo, and that leaves with its H.", "about": "One reaction of two uncharged molecules in the gas. The first is a precursor for atomic layer or chemical vapour deposition, a fragment of one or the product of its earlier exchanges, and the other a co-reactant, etchant, by-product or radical that it may meet. Such reactions run where doses overlap, and are only analogues of those on a surface. The reaction was listed by rule, so the same pair may react faster in another way, and its molecules may never have been made. Each is taken as a monomer, though some, such as BH3 and many of Al's, dimerise. Formulas show which atoms are joined, and no multiple bonds.", "method": {"program": "PySCF 2.15.1, in Gaussian basis sets with density fitting. Elements beyond Kr have scalar-relativistic core potentials, and lighter ones no relativity.", "search": "The learned potential OrbMol-v2 searched each molecule's shapes, conformers and spins. It sought the path from random guesses with the bonds half made, and by drawing the free molecules together, and followed each saddle down on both sides. Isomers of one complex are taken to interconvert freely.", "structures": "The lowest few forms of each molecule and the lowest path's saddles were relaxed in ωB97X-D3(BJ), in def2-TZVP with def2-SVP on C and H. So were that path's intermediates, and the reactants' complex and the deepest one where the potential binds them by over 34 kJ/mol, in one whole spin. That functional also gave the harmonic vibrations (by finite differences), the dipoles, the Mayer bond orders and the Hirshfeld charges, whose free atoms are spherical, spin-restricted Hartree–Fock ones. A structure that is marked as repeated is ωB97X-V's instead, as are its vibrations.", "energies": "Single points on those structures in def2-TZVPD, with no counterpoise correction. ωB97M-V is the main method, and each molecule has the spin that is lowest in it. Open shells are unrestricted, and so is a singlet saddle, pair's complex or molecule with a partly filled d shell, where ωB97X-D3(BJ) finds that lower. Those states were tested for stability only in that functional, from which the others start. The d⁰ molecules of Cr, Ru and Os were tested too, unless a doubt says otherwise, but are taken as open shells only where all four functionals prefer that by 8 kJ/mol or more, since exact exchange favours it. Other singlet molecules are restricted and untested. r²SCAN has no exact exchange, and usually puts barriers too low. Spin–orbit coupling is left out, but for the levels of free O, OH and halogen atoms, which are from separate first-order PBE0 runs in our DFT code.", "thermal_terms": "Ideal gases at 1 bar, of rigid rotors with unscaled harmonic vibrations, each in one conformer. The entropy of modes under about 100 cm⁻¹ is damped by Grimme's formula. All the methods share these terms.", "rates": "Transition-state theory from the free reactants over each saddle, with Eckart's tunnelling. That is in series with their meeting, as hard spheres 5 Å across, and with the products' parting, by detailed balance with such a meeting (or for a single product, with its falling apart at kT/h). They're forward rates, in the limit of high pressure, with any complex in a steady state. An error of 10 kJ/mol changes one eightfold at 300 °C. The shared entropies' error can be tenfold too, and isn't in the spread."}, "known_errors": ["Against measurements on small molecules, ωB97M-V missed three of our five marks. Its reaction enthalpies are off by 7 kJ/mol on average (8%) in 27 cases with no transition metal, which passed, and by 20 (24%) in 14 with one, which missed. Its 16 rates of abstraction are off threefold on average, which passed. Its 12 other rates are off twentyfold, and their changes between like cases by 106%, which missed. The worst are its only two of transition metals: Ti(NMe2)4 with NH3 is ten million times too slow, for no known reason, and Fe(CO)4 with H2, which changes spin, 20,000 times too fast. Its 20 activation energies are off by 7 kJ/mol (42%), which missed. In that order CCSD(T), which lacks that Ti case, is off by 6%, 16%, elevenfold, eightfold and 21%. Four more cases have no calculated rate. Nearly all the rates are of silanes and germanes, and none is of Mo, W, Ru, Rh or Ir, nor of an exchange between centres, a silylation, an addition to an oxo or a transfer of O.", "In 47 random cases with a rate, most of them small, a separate search from other random starts gave one over ten times higher in 1 (2%), by 300,000 times, and over ten times lower in 2.", "DFT refines only the potential's lowest saddle for a stage, unless that fails. "], "molecules": {"MoBr4": {"spin": "triplet", "other_spins_over_it_kJ_mol": {"singlet, as one determinant that mixes spins (⟨S²⟩ is 1.00 in ωB97M-V), so the pure spin's gap can be twice this": {"ωB97M-V": 33.7, "PW6B95-D3(BJ)": 31.6, "PBE0-D3(BJ)": 34.6, "r²SCAN-D4": 41.5}}, "reacting_bonds": ["Mo–Br 2.36 Å, order 1.17"], "charges_e": ["Mo +0.49"], "dipole_D": 0.0, "symmetry_number": 12}, "SiH2Cl2": {"spin": "singlet", "reacting_bonds": ["H–Si 1.47 Å, order 0.94"], "dipole_D": 1.23, "symmetry_number": 2}, "Mo(SiHCl2)Br3": {"spin": "triplet", "other_spins_over_it_kJ_mol": {"singlet, as one determinant that mixes spins (⟨S²⟩ is 1.00 in ωB97M-V), so the pure spin's gap can be twice this": {"ωB97M-V": 37.5, "PW6B95-D3(BJ)": 31.9, "PBE0-D3(BJ)": 34.3, "r²SCAN-D4": 36.5}}, "reacting_bonds": ["Mo–Si 2.44 Å, order 1.01"], "charges_e": ["Mo +0.40"], "dipole_D": 1.92, "symmetry_number": 1}, "HBr": {"spin": "singlet", "reacting_bonds": ["H–Br 1.42 Å, order 0.99"], "dipole_D": 0.95, "symmetry_number": 1}}, "reaction_enthalpy_at_298_K_kJ_mol": {"ωB97M-V": 78.5, "PW6B95-D3(BJ)": 84.5, "PBE0-D3(BJ)": 78.4, "r²SCAN-D4": 91.6, "range": "13.2 kJ/mol, 16% of their mean size", "signs": "agree"}, "of_which_zero_point_kJ_mol": -6.0, "reaction_entropy_at_298_K_J_mol_K": -6.0, "ωB97M-V_reaction_free_energy_at_1_bar_kJ_mol": {"100 °C": 81.3, "200 °C": 82.6, "300 °C": 83.7, "400 °C": 84.9}, "paths": [{"whole_spin": "triplet", "tries": 192, "path": "The lowest found. A lower one may exist.", "stages": [{"repeated": "So it was repeated in ωB97X-V, which gave any structure and vibrations here. ", "saddle_between": "the reactants' complex and the products' complex, by descents in DFT", "imaginary_mode_cm-1": "642i", "enthalpy_over_the_free_reactants_at_298_K_kJ_mol": {"ωB97M-V": 136.4, "PW6B95-D3(BJ)": 122.4, "PBE0-D3(BJ)": 109.2, "r²SCAN-D4": 115.9, "range": "27.2 kJ/mol, 22% of their mean size", "signs": "agree"}, "of_which_zero_point_kJ_mol": -7.1, "entropy_at_298_K_J_mol_K": -153.1, "parting": ["Mo–Br 2.68 Å, order 0.70", "H–Si 1.92 Å, order 0.20"], "forming": ["Mo–Si 2.67 Å, order 0.71", "H–Br 1.70 Å, order 0.41"], "other_bonds_between_the_two": ["Mo–H 1.86 Å, order 0.29"], "charge_on_the_first_reactants_atoms_e": -0.05, "spin_on_them": 1.99, "structure_Å": "Mo 0.00 0.00 0.00; Br -1.90 0.50 1.35; Br 0.56 1.30 -1.91; Br 1.78 0.75 1.47; Br -1.62 -1.46 -1.55; Cl 0.58 -2.81 2.09; Si 1.37 -2.28 0.28; H 2.80 -1.95 0.36; H -0.12 -1.68 -0.78; Cl 1.21 -3.86 -1.01"}], "lowest_complexes_found": [{"what": "the reactants' complex", "enthalpy_over_the_free_reactants_at_298_K_kJ_mol": {"ωB97M-V": -12.4, "PW6B95-D3(BJ)": -13.9, "PBE0-D3(BJ)": -11.8, "r²SCAN-D4": -3.3, "range": "10.6 kJ/mol, 102% of their mean size", "signs": "agree"}, "entropy_at_298_K_J_mol_K": -149.9, "parting": ["Mo–Br 2.39 Å, order 1.07", "H–Si 1.47 Å, order 0.94"], "forming": ["Mo–Si 3.78 Å, order 0.00", "H–Br 3.20 Å, order 0.00"], "other_bonds_between_the_two": ["Mo–Cl 2.71 Å, order 0.35"], "charge_on_the_first_reactants_atoms_e": -0.1, "spin_on_them": 1.98}]}], "rates": {"°C": [100, 200, 300, 400], "log10_rate_constant_cm3_per_molecule_and_s": {"ωB97M-V": [-33.5, -29.4, -26.6, -24.7], "PW6B95-D3(BJ)": [-31.5, -27.8, -25.4, -23.6], "PBE0-D3(BJ)": [-29.7, -26.4, -24.2, -22.6], "r²SCAN-D4": [-30.6, -27.1, -24.8, -23.1], "range": [3.8, 3.0, 2.4, 2.1]}, "ωB97M-V_log10_chance_per_collision": [-23.9, -19.8, -17.1, -15.2], "ωB97M-V_limited_at_300_°C_by": "a saddle", "ωB97M-V_tunnelling_factor_at_the_highest_saddle": [1.3, 1.2, 1.1, 1.1]}, "run_times": ["search over shapes, conformers and spins, with the learned potential OrbMol-v2, 4 runs (2 to 8 atoms): 13 to 40 s each on 4 vCPUs (AMD EPYC, Intel Xeon).", "ωB97X-D3(BJ) relaxations and vibrations, and single points in four functionals, in PySCF, 2 runs (5 to 8 atoms): 6,673 to 10,406 s each on 16 vCPUs (AMD EPYC, Intel Xeon).", "ωB97X-D3(BJ) relaxations and vibrations, and single points in four functionals, in PySCF, 2 runs (2 to 5 atoms): 10 to 66 s each on 4 vCPUs (AMD EPYC).", "search for a reaction's path, with the learned potential OrbMol-v2, 2 runs (10 atoms): 202 to 461 s each on 16 vCPUs (AMD EPYC).", "ωB97X-D3(BJ) saddle search and vibrations, and single points in four functionals, in PySCF (10 atoms): 27,746 s on 16 vCPUs (AMD EPYC).", "ωB97X-V saddle search and vibrations, and single points in four functionals, in PySCF (10 atoms): 14,294 s on 32 vCPUs (AMD EPYC).", "ωB97X-D3(BJ) relaxation of a complex, its vibrations, and single points in four functionals, in PySCF (10 atoms): 2,950 s on 16 vCPUs (AMD EPYC)."]}